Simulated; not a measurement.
{"material": "P4₂/nmc ZrO₂(100) on Pnma GeS(001)", "family": "junctions of semiconductors and insulators", "design": {"substrate": "GeS", "film": "ZrO2 P4_2/nmc", "fit": 1}, "method": "One abrupt interface between two stoichiometric slabs in vacuum, at 0 K, with the film strained to the substrate. Indices are on the axes of each space group's standard setting. Each crystal was relaxed beforehand in r²SCAN+rVV10 in VASP. The learned potential PET-MAD ranked its faces and endings, and with D3 chose the arrangement, and but for magnetic metals and some other magnets set the film's thinning and inner displacements and each slab's far face, which DFT holds as they are. r²SCAN+rVV10 in our DFT code (PAW, 480 eV, dipole correction) relaxed up to 6 Å on each side of the interface, and the same atoms of each slab alone, for up to three pairs of endings. The values are those of the pair with the highest work of separation less the cost of its two cuts, which is the potential's less what the bare slabs gain in DFT. Band edges are those of the unstrained bulk crystals in HSE06, plus any spin–orbit shift from r²SCAN in VASP, lined up by the atoms' potentials in each slab's middle, and followed to the interface along any field there.", "check_against_measurements": {"summary": "The valence offsets were compared with published measurements on 103 pairs, whatever face was measured, and the conduction offsets on 40, many of them derived from measured gaps. They were 0.91 and 0.93 eV off (root mean square). Half of the valence offsets were within 0.38 eV, but 19 missed by over 1 eV, and the worst by 3.9 eV. Sorted afterwards, those with a face that is said to be made neutral by a partly filled plane, or with a warning of a field, did no better than predicting no change, and those with a gap of over 6 eV were about 1.2 eV off. The work and the dipole are unchecked. About a fifth of the library was added after this comparison: most of its magnets, ordered alloys and semimetals, every crystal of over 24 atoms, and those with Pr, Nd or a noble gas.", "properties": {"valence offset": {"bar": "missed, with a mean error in a change of 0.92 eV, against a bar of 0.35 and 1.76 for predicting no change", "least_change_taken_as_resolved": "0.95 eV"}, "conduction offset": {"bar": "missed, with a mean error in a change of 0.70 eV, against a bar of 0.35 and 1.42 for predicting no change", "least_change_taken_as_resolved": "0.95 eV"}}}, "warnings": ["Nothing tests how far the two crystals would react in time, or whether this interface could be grown. Other faces, endings or oxygen contents can give very different values."], "caution": "Some of these results are doubtful; see the notes after them.", "substrate": {"formula": "GeS", "space_group": "Pnma", "lattice_lengths_A": [10.519, 3.602, 4.409], "face": "(001)", "cells_in_the_ending": 1, "outer_planes_before_relaxing": "Ge, S₂ at 1.6 Å, Ge at 2.2 Å", "on_the_relaxed_bare_face": "each element's outermost atom lies at a depth of 0.0 Å for Ge and 1.2 Å for S", "hse06_gap_eV": 1.69, "r2scan_rvv10_gap_without_spin_orbit_coupling_eV": 1.3, "spin_orbit_coupling_included": true, "bare_ionisation_energy_eV": 5.11, "bare_electron_affinity_eV": 3.42}, "film": {"formula": "ZrO2", "space_group": "P4_2/nmc", "lattice_lengths_A": [3.596, 3.596, 5.201], "face": "(100)", "cells_in_the_ending": 1, "outer_planes_before_relaxing": "ZrO₂, ZrO₂ at 1.8 Å", "on_the_relaxed_bare_face": "each element's outermost atom lies at a depth of 0.0 Å for O and 0.3 Å for Zr", "note": "The lattice lengths are the unstrained crystal's, and the bare levels the strained film's.", "hse06_gap_eV": 5.69, "r2scan_rvv10_gap_without_spin_orbit_coupling_eV": 4.58, "spin_orbit_coupling_included": true, "bare_ionisation_energy_eV": 7.17, "bare_electron_affinity_eV": 1.48}, "fit": "2 cells of ZrO₂(100) on 1 of GeS(001), with [010] along [010], in 37.9 Å² and 106 atoms; the film is strained by +1.1% and +0.2% in the plane and +0.0% along its normal", "values": {"valence_offset_eV": -2.66, "conduction_offset_eV": 1.35, "work_of_separation_J_per_m2": 1.04, "shortest_distance_across_A": 1.87, "interface_dipole_eV": -0.6, "alignment": "straddling (type I), with the lower conduction edge in GeS and the higher valence edge in GeS"}, "standard_errors": {}, "definitions": {"valence_offset_eV": "The film's valence edge less the substrate's.", "conduction_offset_eV": "The film's conduction edge less the substrate's.", "work_of_separation_J_per_m2": "The energy to part the interface into two relaxed slabs, with the film still strained.", "shortest_distance_across_A": "The shortest distance between an atom of the substrate and one of the film.", "interface_dipole_eV": "How far joining raises the film's levels against the substrate's, from where a common vacuum level puts them."}, "search": ["the learned potential PET-MAD, with D3's dispersion, relaxed 32 placings, and has a work of separation of 1.06 J/m² for this one", "GeS ends, before relaxing and in one cell of its face, in Ge, S₂ at 1.6 Å, Ge at 2.2 Å", "ZrO₂ ends, before relaxing and in one cell of its face, in ZrO₂, ZrO₂ at 1.8 Å"], "other_endings": [], "bonding": "shortest distance across 1.87 Å (O–Ge, the film's atom first); contacts within 1.17 times their covalent radii and 0.7 Å of both atoms' shortest: O–Ge 2.6 per nm² at 1.87 Å, Zr–S 5.3 per nm² at 2.70–2.72 Å", "structure": {"cell_A": [[3.602, 0.0, 0.0], [0.0, 10.519, 0.0], [0.0, 0.0, 56.0]], "symbols": "Ge S S Ge Ge S S Ge Ge S S Ge Ge S S Ge Ge S S Ge Ge S S Ge Ge S S Ge Ge S S Ge Ge S S Ge Ge S S Ge Zr O O Zr O O Zr O O Zr O O Zr O O Zr O O Zr O O Zr O O Zr O O Zr O O Zr O O Zr O O Zr O O Zr O O Zr O O Zr O O Zr O O Zr O O Zr O O Zr O O Zr O O Zr O O", "substrate_atoms": 40, "positions_from_the_learned_potential_A": [[2.71, 0.47, 6.8], [0.91, 1.48, 8.06], [2.7, 8.92, 8.08], [0.9, 3.92, 8.55], [0.9, 9.25, 9.67], [2.7, 3.63, 10.13], [0.9, 6.89, 10.26], [2.71, 1.26, 10.86], [2.7, 6.58, 11.85], [0.91, 1.61, 12.45], [2.7, 8.92, 12.56], [0.9, 3.96, 13.11], [0.9, 9.22, 14.15], [2.7, 3.66, 14.7], [0.9, 6.85, 14.76], [2.7, 1.3, 15.31], [2.7, 6.56, 16.36], [0.9, 1.59, 16.91], [2.7, 8.92, 16.97], [0.9, 3.96, 17.51], [0.9, 9.22, 18.56], [2.7, 3.66, 19.11], [0.9, 6.85, 19.17], [2.7, 1.3, 19.72], [2.7, 6.56, 20.77], [0.9, 1.59, 21.31], [2.7, 8.92, 21.38], [0.9, 3.96, 21.92], [0.9, 9.22, 22.97], [2.7, 3.67, 23.53], [0.9, 6.88, 23.69], [2.7, 1.27, 24.04], [2.7, 6.69, 25.3], [0.9, 1.55, 25.64], [2.7, 9.11, 25.66], [0.89, 3.8, 27.52], [0.9, 10.03, 27.02], [2.69, 2.65, 28.55], [2.69, 7.34, 28.73], [0.89, 5.88, 29.3], [2.69, 8.18, 48.86], [0.89, 9.31, 49.2], [0.89, 6.85, 49.15], [0.89, 0.23, 47.62], [2.69, 9.55, 47.36], [2.69, 6.88, 47.31], [2.69, 7.7, 45.38], [0.89, 8.64, 45.38], [0.89, 6.02, 45.54], [0.89, 10.25, 43.71], [2.69, 9.24, 43.71], [2.69, 6.61, 43.71], [2.69, 7.62, 41.91], [0.89, 8.64, 41.91], [0.89, 6.01, 41.91], [0.89, 10.25, 40.11], [2.69, 9.24, 40.11], [2.69, 6.61, 40.11], [2.69, 7.62, 38.31], [0.89, 8.64, 38.31], [0.89, 6.01, 38.31], [0.89, 10.25, 36.51], [2.69, 9.24, 36.51], [2.69, 6.61, 36.51], [2.69, 7.69, 34.8], [0.89, 8.64, 34.81], [0.89, 6.02, 34.71], [0.89, 0.05, 32.71], [2.69, 9.42, 32.91], [2.69, 6.72, 32.92], [2.68, 8.0, 31.36], [0.88, 8.99, 31.15], [0.89, 6.42, 31.06], [2.69, 2.92, 48.86], [0.89, 4.05, 49.2], [0.89, 1.59, 49.15], [0.89, 5.49, 47.62], [2.69, 4.29, 47.36], [2.69, 1.62, 47.31], [2.69, 2.44, 45.38], [0.89, 3.38, 45.38], [0.89, 0.76, 45.54], [0.89, 5.0, 43.71], [2.69, 3.98, 43.71], [2.69, 1.35, 43.71], [2.69, 2.36, 41.91], [0.89, 3.38, 41.91], [0.89, 0.75, 41.91], [0.89, 5.0, 40.11], [2.69, 3.98, 40.11], [2.69, 1.35, 40.11], [2.69, 2.36, 38.31], [0.89, 3.38, 38.31], [0.89, 0.75, 38.31], [0.89, 5.0, 36.51], [2.69, 3.98, 36.51], [2.69, 1.35, 36.51], [2.68, 2.41, 34.8], [0.88, 3.42, 34.72], [0.89, 0.78, 34.71], [0.88, 5.16, 32.82], [2.68, 4.11, 32.92], [2.69, 1.47, 32.94], [2.68, 2.64, 31.28], [0.88, 3.78, 31.15], [0.89, 1.27, 31.12]], "relaxed_positions_A": [[2.71, 0.47, 6.8], [0.91, 1.48, 8.06], [2.7, 8.92, 8.08], [0.9, 3.92, 8.55], [0.9, 9.25, 9.67], [2.7, 3.63, 10.13], [0.9, 6.89, 10.26], [2.71, 1.26, 10.86], [2.7, 6.58, 11.85], [0.91, 1.61, 12.45], [2.7, 8.92, 12.56], [0.9, 3.96, 13.11], [0.9, 9.22, 14.15], [2.7, 3.66, 14.7], [0.9, 6.85, 14.76], [2.7, 1.3, 15.31], [2.7, 6.56, 16.36], [0.9, 1.59, 16.91], [2.7, 8.92, 16.97], [0.9, 3.96, 17.51], [0.9, 9.22, 18.56], [2.7, 3.66, 19.11], [0.9, 6.85, 19.17], [2.7, 1.3, 19.72], [2.7, 6.56, 20.77], [0.9, 1.59, 21.31], [2.7, 8.92, 21.38], [0.9, 3.96, 21.92], [0.9, 9.22, 22.97], [2.7, 3.66, 23.54], [0.9, 6.84, 23.61], [2.7, 1.28, 24.03], [2.7, 6.64, 25.22], [0.9, 1.55, 25.65], [2.7, 9.09, 25.56], [0.89, 3.75, 27.47], [0.9, 9.97, 26.94], [2.69, 2.61, 28.53], [2.69, 7.34, 28.7], [0.89, 5.86, 29.23], [2.69, 8.18, 48.83], [0.89, 9.32, 49.18], [0.89, 6.85, 49.12], [0.89, 0.24, 47.59], [2.69, 9.56, 47.33], [2.69, 6.88, 47.29], [2.69, 7.7, 45.36], [0.89, 8.64, 45.36], [0.89, 6.03, 45.52], [0.89, 10.26, 43.68], [2.69, 9.24, 43.68], [2.69, 6.61, 43.68], [2.69, 7.63, 41.88], [0.89, 8.65, 41.88], [0.89, 6.02, 41.88], [0.89, 10.26, 40.08], [2.69, 9.24, 40.08], [2.69, 6.61, 40.08], [2.69, 7.63, 38.29], [0.89, 8.65, 38.28], [0.89, 6.02, 38.28], [0.89, 10.26, 36.49], [2.69, 9.24, 36.49], [2.69, 6.61, 36.49], [2.69, 7.69, 34.76], [0.89, 8.64, 34.78], [0.89, 6.03, 34.68], [0.89, 0.03, 32.69], [2.69, 9.39, 32.91], [2.69, 6.71, 32.88], [2.69, 7.99, 31.32], [0.89, 8.98, 31.14], [0.89, 6.41, 31.02], [2.69, 2.92, 48.83], [0.89, 4.06, 49.18], [0.89, 1.6, 49.12], [0.89, 5.5, 47.59], [2.69, 4.3, 47.33], [2.69, 1.62, 47.29], [2.69, 2.44, 45.36], [0.89, 3.38, 45.36], [0.89, 0.77, 45.52], [0.89, 5.0, 43.68], [2.69, 3.98, 43.68], [2.69, 1.35, 43.68], [2.69, 2.37, 41.88], [0.89, 3.39, 41.88], [0.89, 0.76, 41.88], [0.89, 5.0, 40.08], [2.69, 3.98, 40.08], [2.69, 1.35, 40.08], [2.69, 2.37, 38.29], [0.89, 3.39, 38.28], [0.89, 0.76, 38.28], [0.89, 5.0, 36.49], [2.69, 3.98, 36.49], [2.69, 1.35, 36.49], [2.69, 2.41, 34.76], [0.89, 3.42, 34.71], [0.89, 0.78, 34.68], [0.89, 5.16, 32.78], [2.69, 4.09, 32.9], [2.69, 1.45, 32.91], [2.69, 2.63, 31.26], [0.89, 3.78, 31.13], [0.89, 1.27, 31.1]], "largest_force_eV_per_A": 0.042}, "notes_on_the_results": {"warnings": ["The joined cell has rearranged, moving an atom of S in GeS by 2.0 Å, and another search could end elsewhere."]}, "run_times": ["structure search with the learned potential PET-MAD and D3 (106 atoms): 243 s on 16 vCPUs (AMD EPYC).", "r²SCAN+rVV10 potentials and edges of a bulk crystal in our DFT code, 2 runs (6 to 8 atoms): 4 to 6 s each on 16 vCPUs (AMD EPYC, Intel Xeon).", "HSE06 band edges of a bulk crystal in our DFT code, 2 runs (6 to 8 atoms): 6 s each on 16 vCPUs (AMD EPYC).", "r²SCAN+rVV10 relaxation of a slab in our DFT code, 3 runs (40 to 106 atoms): 58 to 379 s each on 16 vCPUs (AMD EPYC, Intel Xeon).", "r²SCAN+rVV10 single point of a slab in our DFT code, 3 runs (40 to 106 atoms): 13 to 98 s each on 16 vCPUs (AMD EPYC, Intel Xeon)."]}